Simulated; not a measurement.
{"property": "binding of a point defect to a dislocation", "host": "Ru", "host_structure": "hcp", "dislocation": "prismatic ⟨a⟩ edge dislocation", "burgers_vector": "1/3⟨11-20⟩, 2.69 Å long", "line": "[0001]", "glide_plane": "{1-100}", "defect": "Nb in place of Ru", "series": ["Substitutes for Ru, and its vacancy, at the prismatic ⟨a⟩ edge dislocation in Ru, by defect", "Nb in place of Ru at the dislocations of Ru, by dislocation", "Substitutional Nb at the prismatic ⟨a⟩ edge dislocation in hcp elements, by host"], "definition": "The defect's energy in the perfect crystal less that at its best place found at the core, each over the same cell without it, so that a positive value means attraction. The defect is defined by the atoms added and removed, and may take any shape.", "cell": "A periodic cell of 648 atoms, 8.5 Å long along the line, has two straight dislocations of opposite sign. Each lies 21 Å from the nearest other, and the cell was strained to cancel its mean normal stresses across the line, which leaves shear stresses of up to 0.3 GPa. Like dislocations repeat every 37 Å on a glide plane, which makes a split or spread core narrower than a lone one. One dislocation takes the defect.", "method": "Plane-wave PAW DFT in our DFT code, at 0 K, with no vibrations or spin–orbit coupling. Every run has a cutoff of 330 eV (the middle of its fade, and below the program's default for many elements), with our DFT code's larger frozen core for Ru, and Gaussian smearing of 0.25 eV. PBEsol relaxed the structures, at its own lattice. The values in r²SCAN and RPBE are single points on those, scaled to each one's own volume. Each supercell's energy follows our DFT code's search for lower electronic states, magnetic ones included. The reference is a perfect supercell of 256 atoms with the same length along the line. Forces are under 0.02 eV/Å, with the atoms over 11 Å across the line from the defect held, on a 1×1×2 k-mesh that is shifted by a quarter step. Half-shifted meshes of 2×2×7 and 3×3×7 in the two cells, run from the same moments with no new search, change PBEsol's binding by -0.09 eV, which is added to each method's value. They also decide between places within 0.08 eV.", "search": "At the core the learned potential PET-MAD made 47 relaxations, from unlike sites and from random leaps. DFT relaxed 5 structures: the lowest of those and some sites picked for their strain or bonding. The perfect crystal was searched likewise, with 1 in DFT.", "known_errors": "This kind of calculation narrowly missed its check against measurements. r²SCAN gave 9 of 13 bindings within a factor of 1.5 (median error 18%), while H in Al, N in Fe, O in Ta and Ag in Al were 36 to 70% too weak. Differences between like cases had 13 of 16 signs right, but a median error of 53%, where 50% was allowed. That covers only the hosts Al, Fe, Ni, Cu, Ag, Ta and W. In a test with embedded-atom potentials, this cell bound a vacancy 27% more strongly in Mg and 57% more strongly in Zr than a cell over twice as wide. In 5 DFT repeats, a line at least half as long again changed the binding by 0.015 eV (3%) on average. In 11 random cases, a search twice as wide and from another seed changed none by over 0.03 eV (3%). On nine bindings in Al, Cu, Mo and W, eight of them in smaller cells, r²SCAN in VASP differed by 0.012 eV (2%) on average, and by at most 0.035 eV (9%). On 27 in Al, Nb and Ta it differed by 0.029 eV (4%) on average, and most for Fe, whose moments differed too: by 0.12 eV (14%) in Ta, and by 0.23 eV in Nb, where our DFT code found no binding. In 58 tests of r²SCAN, PBEsol and RPBE on small cells, these settings gave forces within 0.5% of those at 600 eV with the default cores.", "binding_energy_eV": {"PBEsol": 1.25, "r²SCAN": 1.23, "RPBE": 1.1}, "agreement": "All find attraction. They span 0.15 eV, or 13% of their mean size.", "by_place": {"about": "PBEsol's binding at each unlike place that it relaxed, on the relaxations' mesh, plus the finer meshes' change of the best place's binding. So the other rows can be 0.1 eV off.", "columns": ["x from the core's middle (Å)", "y", "the clean site's volume (% over the crystal's)", "nearest atoms", "binding (eV)"], "rows": [[-1.0, 1.3, 21.2, "12 Ru at 2.66–3.25 Å", 1.25], [2.0, 1.3, 13.3, "13 Ru at 2.62–3.26 Å", 0.97], [0.6, 2.0, 11.1, "10 Ru at 2.47–3.03 Å", 0.84], [16.1, 0.2, 0.0, "12 Ru at 2.66–2.73 Å", 0.0, "between the dislocations"], [0.5, -3.6, -5.0, "12 Ru at 2.60–2.69 Å", -0.4]]}, "structures_in_PBEsol": {"about": "Of the main states. Atoms are given in Å from the guest, with z along the line, and at the core y normal to {1-100}. The crystal's nearest neighbours are 2.66 Å apart. A Löwdin charge depends on its basis, and suits only a comparison of the two places.", "clean_core": {"atoms_unlike_the_crystal's_by_common_neighbour_analysis_in_4.25_ang_of_line": {"bcc": 1, "other": 9}}, "at_the_core": {"ang_from_the_core's_middle": 1.7, "side": "away from the extra half-plane (stretched)", "clean_site's_Voronoi_volume_percent_over_the_crystal's": 21.2, "nearest_atoms": "12 Ru at 2.66–3.25 Å", "ang_off_its_site": 0.21, "host_atoms_that_moved_over_0.3_bonds": 0, "Lowdin_charge_e": 0.22, "moment_added_to_the_cell_muB": 0.0, "atoms": ["Nb 0.00 0.00 0.00", "Ru 0.13 -2.66 0.00", "Ru -1.63 2.11 0.00", "Ru 1.76 2.04 0.00", "Ru -1.75 0.62 2.14", "Ru -1.75 0.62 -2.14", "Ru 1.86 0.58 2.14", "Ru 1.86 0.58 -2.15", "Ru -1.07 -1.79 2.16", "Ru -1.07 -1.78 -2.16", "Ru 1.35 -1.74 2.14", "Ru 1.35 -1.74 -2.14", "Ru -3.24 -0.12 0.00", "Ru 0.08 2.64 2.09", "Ru 0.08 2.64 -2.10", "Ru 3.44 -0.17 0.00", "Ru -2.38 -2.57 0.00", "Ru 2.63 -2.61 0.00"]}, "in_the_perfect_crystal": {"nearest_atoms": "12 Ru at 2.66–2.73 Å", "ang_off_its_site": 0.0, "host_atoms_that_moved_over_0.3_bonds": 0, "Lowdin_charge_e": 0.15, "moment_added_to_the_cell_muB": 0.0, "atoms": ["Nb 0.00 0.00 0.00", "Ru -1.36 -0.78 -2.15", "Ru -1.36 -0.78 2.15", "Ru 1.37 -0.78 -2.15", "Ru 0.01 1.58 -2.15", "Ru 0.01 1.58 2.15", "Ru 1.37 -0.78 2.15", "Ru 1.36 -2.36 0.00", "Ru -1.36 2.35 0.00", "Ru -1.36 -2.36 0.00", "Ru -2.72 0.01 0.00", "Ru 1.37 2.36 0.00", "Ru 2.73 0.01 0.00", "Ru -2.68 1.55 -2.12", "Ru 0.01 -3.10 -2.12", "Ru 0.01 -3.10 2.12", "Ru -2.68 1.55 2.12", "Ru 2.69 1.56 -2.12", "Ru 2.70 1.56 2.12"]}}, "run_times": ["PBEsol relaxation of the host alone in the dipole's cell, with a search for lower electronic states, in our DFT code (648 atoms): 195 s on one H200.", "a search of a defect's sites and shapes, with the learned potential PET-MAD, 2 runs (256 to 648 atoms): 75 to 187 s each on 16 vCPUs (AMD EPYC, Intel Xeon).", "PBEsol relaxation of the defect in the dipole's cell, with a search for lower electronic states, in our DFT code, 5 runs (648 atoms): 143 to 168 s each on one H200.", "PBEsol single point of the host alone in the dipole's cell, on a finer mesh, in our DFT code (648 atoms): 81 s on one H200.", "PBEsol single point of the defect in the dipole's cell, on a finer mesh, in our DFT code (648 atoms): 90 s on one H200.", "r²SCAN single point of the defect in the dipole's cell, with a search for lower electronic states, in our DFT code (648 atoms): 278 s on one H100.", "r²SCAN single point of the host alone in the dipole's cell, with a search for lower electronic states, in our DFT code (648 atoms): 259 s on one H200.", "RPBE single point of the defect in the dipole's cell, with a search for lower electronic states, in our DFT code (648 atoms): 150 s on one H100.", "RPBE single point of the host alone in the dipole's cell, with a search for lower electronic states, in our DFT code (648 atoms): 136 s on one H200.", "PBEsol relaxation of the host alone in the perfect supercell, with a search for lower electronic states, in our DFT code (256 atoms): 602 s on 16 vCPUs (AMD EPYC).", "PBEsol relaxation of the defect in the perfect supercell, with a search for lower electronic states, in our DFT code (256 atoms): 561 s on 16 vCPUs (AMD EPYC).", "PBEsol single point of the host alone in the perfect supercell, on a finer mesh, in our DFT code (256 atoms): 25 s on one H200.", "PBEsol single point of the defect in the perfect supercell, on a finer mesh, in our DFT code (256 atoms): 27 s on one H200.", "r²SCAN single point of the defect in the perfect supercell, with a search for lower electronic states, in our DFT code (256 atoms): 1,096 s on 16 vCPUs (AMD EPYC).", "r²SCAN single point of the host alone in the perfect supercell, with a search for lower electronic states, in our DFT code (256 atoms): 907 s on 16 vCPUs (AMD EPYC).", "RPBE single point of the defect in the perfect supercell, with a search for lower electronic states, in our DFT code (256 atoms): 663 s on 16 vCPUs (AMD EPYC).", "RPBE single point of the host alone in the perfect supercell, with a search for lower electronic states, in our DFT code (256 atoms): 582 s on 16 vCPUs (AMD EPYC)."]}